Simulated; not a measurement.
{"formula": "SrPd3Si2", "space_group": "Imma", "property": "plasma frequency and Fermi velocity", "method": {"name": "r²SCAN", "program": "The DFT code and BoltzTraP2 26.3.1", "known_error": "In our tests on 28 metals, its plasma frequencies missed the measured ones by 13% in the median and were mostly too high, most of all in the magnets Fe and FeSn, at 1.7 and 2.6 times the measured."}, "notes": ["BoltzTraP2 interpolated the bands from 1269 irreducible k-points. The sums over the Fermi surface are at 300 K, without spin–orbit coupling. The plasma frequency is Drude's, unscreened. All electrons are taken to have one mean free path λ, which isn't calculated. Correlations that make electrons heavier are left out."], "structure": {"cell": {"a": 7.146, "b": 10.18, "c": 5.775}, "sites": [["Sr", "4e", 0, 0.25, 0.7145], ["Pd", "4c", 0.25, 0.25, 0.25], ["Pd", "8f", 0.2957, 0, 0], ["Si", "8h", 0, 0.0774, 0.1854]], "relaxed_in": "r²SCAN", "starting_structure": "a guess, made by putting other elements into another crystal's structure, and relaxing or resizing it with learned potentials"}, "values": {"plasma_frequency_eV": 3.47, "rms_fermi_velocity_1e5_m_per_s": 4.08, "resistivity_times_mean_free_path_1e-16_ohm_m2": 18.3, "lowest_plasma_frequency_eV": 3.1, "highest_plasma_frequency_eV": 4.08, "resistivity_times_mean_free_path_along_best_axis_1e-16_ohm_m2": 14.2, "resistivity_times_mean_free_path_along_worst_axis_1e-16_ohm_m2": 23.4}, "ground_state": {"method": "r²SCAN", "program": "dft", "energy_above_hull_meV_per_atom": 0, "magnetic_order": "none"}, "notes_on_the_results": {"notes": ["The plasma frequency is 4.08 eV along c, 3.15 along b and 3.10 along a, with a root mean square of 3.47. On their own k-mesh, these sums have 0.49 states per eV and atom at the Fermi level.", "The resistivity times λ is 14.2 × 10⁻¹⁶ Ω m² along c, 19.9 along b and 23.4 along a, with a harmonic mean of 18.3.", "The remaining notes are on the crystal's structure and ground state.", "The crystal's relaxation began in space group Imm2 with 12 atoms in the primitive cell, and ended within 0.03 Å of the higher symmetry of space group Imma."]}, "run_times": {"this_property": ["r²SCAN single point with band energies, 8 runs (12 atoms, 240 k-points): from 12 s (bands at 72 k-points) to 28 s (bands at 320 k-points) on 16 vCPUs (AMD EPYC), summing to 2.8 min.", "BoltzTraP2, band interpolation and Boltzmann transport, 4 runs (12 atoms, 5 bands): from 4 s (72 irreducible k-points) to 11 s (1,269 irreducible k-points) on 4 vCPUs (AMD EPYC), summing to 24 s.", "Together these used 46 vCPU-minutes."]}}